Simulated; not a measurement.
{"material": "P2₁/c La₂Si₂O₇(100) on I222 Ag₂BaSnSe₄(010)", "family": "junctions of semiconductors and insulators", "design": {"substrate": "Ag2BaSnSe4", "film": "La2Si2O7", "fit": 1}, "method": "One abrupt interface between two stoichiometric slabs in vacuum, at 0 K, with the film strained to the substrate. Indices are on the axes of each space group's standard setting. Each crystal was relaxed beforehand in r²SCAN+rVV10 in VASP. The learned potential PET-MAD ranked its faces and endings, and with D3 chose the arrangement, and but for magnetic metals and some other magnets set the film's thinning and inner displacements and each slab's far face, which DFT holds as they are. r²SCAN+rVV10 in our DFT code (PAW, 480 eV, dipole correction) relaxed up to 6 Å on each side of the interface, and the same atoms of each slab alone, for up to three pairs of endings. The values are those of the pair with the highest work of separation less the cost of its two cuts, which is the potential's less what the bare slabs gain in DFT. Band edges are those of the unstrained bulk crystals in HSE06, plus any spin–orbit shift from r²SCAN in VASP, lined up by the atoms' potentials in each slab's middle, and followed to the interface along any field there.", "check_against_measurements": {"summary": "The valence offsets were compared with published measurements on 103 pairs, whatever face was measured, and the conduction offsets on 40, many of them derived from measured gaps. They were 0.91 and 0.93 eV off (root mean square). Half of the valence offsets were within 0.38 eV, but 19 missed by over 1 eV, and the worst by 3.9 eV. Sorted afterwards, those with a face that is said to be made neutral by a partly filled plane, or with a warning of a field, did no better than predicting no change, and those with a gap of over 6 eV were about 1.2 eV off. The work and the dipole are unchecked. About a fifth of the library was added after this comparison: most of its magnets, ordered alloys and semimetals, every crystal of over 24 atoms, and those with Pr, Nd or a noble gas.", "properties": {"valence offset": {"bar": "missed, with a mean error in a change of 0.92 eV, against a bar of 0.35 and 1.76 for predicting no change", "least_change_taken_as_resolved": "0.95 eV"}, "conduction offset": {"bar": "missed, with a mean error in a change of 0.70 eV, against a bar of 0.35 and 1.42 for predicting no change", "least_change_taken_as_resolved": "0.95 eV"}}}, "warnings": ["Only those faces of La₂Si₂O₇ that have small cells were tried, so it may have one of lower energy.", "Nothing tests how far the two crystals would react in time, or whether this interface could be grown. Other faces, endings or oxygen contents can give very different values."], "caution": "Some of these results are doubtful; see the notes after them.", "substrate": {"formula": "Ag2BaSnSe4", "space_group": "I222", "lattice_lengths_A": [7.139, 7.479, 8.349], "face": "(010)", "cells_in_the_ending": 1, "outer_planes_before_relaxing": "Se₂, Ag₂BaSn at 1.5 Å, Se₂ at 3.0 Å", "on_the_relaxed_bare_face": "each element's outermost atom lies at a depth of 0.0 Å for Se, 1.4 Å for Sn, 1.6 Å for Ag and 1.7 Å for Ba", "hse06_gap_eV": 0.87, "r2scan_rvv10_gap_without_spin_orbit_coupling_eV": 0.39, "spin_orbit_coupling_included": true, "bare_ionisation_energy_eV": 5.06, "bare_electron_affinity_eV": 4.19}, "film": {"formula": "La2Si2O7", "space_group": "P2_1/c", "lattice_lengths_A": [5.424, 8.746, 14.177], "face": "(100)", "cells_in_the_ending": 1, "outer_planes_before_relaxing": "La₂, O₂ at 0.5 Å, O₆ at 1.4 Å, La₂Si₂O₄ at 1.7 Å (the cut goes through a plane of La₄O₂, and leaves it partly filled, with La₂)", "on_the_relaxed_bare_face": "each element's outermost atom lies at a depth of 0.0 Å for La, 0.3 Å for O and 1.2 Å for Si", "note": "The lattice lengths are the unstrained crystal's, and the bare levels the strained film's.", "hse06_gap_eV": 6.95, "r2scan_rvv10_gap_without_spin_orbit_coupling_eV": 5.57, "spin_orbit_coupling_included": true, "bare_ionisation_energy_eV": 5.75, "bare_electron_affinity_eV": -1.2}, "fit": "1 cell of La₂Si₂O₇(100) on 2 of Ag₂BaSnSe₄(010), with [010] along [001], in 119.2 Å² and 272 atoms; the film is strained by +0.7% and −4.5% in the plane and +1.7% along its normal", "values": {"valence_offset_eV": -2.38, "conduction_offset_eV": 3.69, "work_of_separation_J_per_m2": 0.43, "shortest_distance_across_A": 2.63, "interface_dipole_eV": -1.69, "alignment": "straddling (type I), with the lower conduction edge in Ag₂BaSnSe₄ and the higher valence edge in Ag₂BaSnSe₄"}, "standard_errors": {}, "definitions": {"valence_offset_eV": "The film's valence edge less the substrate's.", "conduction_offset_eV": "The film's conduction edge less the substrate's.", "work_of_separation_J_per_m2": "The energy to part the interface into two relaxed slabs, with the film still strained.", "shortest_distance_across_A": "The shortest distance between an atom of the substrate and one of the film.", "interface_dipole_eV": "How far joining raises the film's levels against the substrate's, from where a common vacuum level puts them."}, "search": ["the learned potential PET-MAD, with D3's dispersion, relaxed 32 placings, and has a work of separation of 0.51 J/m² for this one", "Ag₂BaSnSe₄ ends, before relaxing and in one cell of its face, in Se₂, Ag₂BaSn at 1.5 Å, Se₂ at 3.0 Å", "La₂Si₂O₇ ends, before relaxing and in one cell of its face, in La₂, O₂ at 0.5 Å, O₆ at 1.4 Å, La₂Si₂O₄ at 1.7 Å (the cut goes through a plane of La₄O₂, and leaves it partly filled, with La₂)"], "other_endings": [], "bonding": "shortest distance across 2.63 Å (O–Ba, the film's atom first); contacts within 1.17 times their covalent radii and 0.7 Å of both atoms' shortest: O–Ba 2.5 per nm² at 2.63–2.73 Å, La–Se 4.2 per nm² at 3.19–3.64 Å, Si–Ba 0.8 per nm² at 3.31 Å, La–Ag 2.5 per nm² at 3.64–3.87 Å", "structure": {"cell_A": [[0.0, 8.349, 0.0], [-14.278, 0.0, 0.0], [0.0, 0.0, 57.6]], "symbols": "Se Se Ag Ag Ba Sn Se Se Se Se Ag Ag Ba Sn Se Se Se Se Ag Ag Ba Sn Se Se Se Se Ag Ag Ba Sn Se Se Se Se Ag Ag Ba Sn Se Se Se Se Ag Ag Ba Sn Se Se Se Se Ag Ag Ba Sn Se Se Se Se Ag Ag Ba Sn Se Se Se Se Ag Ag Ba Sn Se Se Se Se Ag Ag Ba Sn Se Se Se Se Ag Ag Ba Sn Se Se Se Se Ag Ag Ba Sn Se Se La La O O O O O O O O Si Si O O O O La La Si Si O O O O Si Si La La O O O O Si Si O O O O O O O O La La La La O O O O O O O O Si Si O O O O La La Si Si O O O O Si Si La La O O O O Si Si O O O O O O O O La La La La O O O O O O O O Si Si O O O O La La Si Si O O O O Si Si La La O O O O Si Si O O O O O O O O La La La La O O O O O O O O Si Si O O O O La La Si Si O O O O Si Si La La O O O O Si Si O O O O O O O O La La", "substrate_atoms": 96, "positions_from_the_learned_potential_A": [[-5.74, 6.73, 7.23], [-1.39, 1.61, 7.22], [-3.4, 1.45, 8.76], [-3.73, 6.89, 8.76], [-7.14, 4.17, 8.87], [-7.13, 0.0, 8.59], [-1.54, 6.92, 10.09], [-5.59, 1.43, 10.09], [-2.1, 2.71, 11.05], [-5.04, 5.64, 11.04], [-7.14, 5.67, 12.5], [-7.14, 2.68, 12.5], [-3.57, 0.0, 12.5], [-3.57, 4.17, 12.5], [-5.03, 2.72, 13.98], [-2.1, 5.63, 13.98], [-5.67, 6.9, 14.76], [-1.46, 1.45, 14.76], [-3.57, 1.49, 16.24], [-3.57, 6.86, 16.24], [-7.14, 4.17, 16.24], [-7.14, 0.0, 16.24], [-1.46, 6.9, 17.72], [-5.67, 1.45, 17.72], [-2.1, 2.72, 18.5], [-5.03, 5.63, 18.5], [-7.14, 5.67, 19.98], [-7.14, 2.68, 19.98], [-3.57, 0.0, 19.98], [-3.57, 4.17, 19.98], [-5.03, 2.72, 21.46], [-2.1, 5.63, 21.46], [-5.67, 6.9, 22.24], [-1.46, 1.45, 22.24], [-3.59, 1.46, 23.68], [-3.57, 6.85, 23.71], [-7.15, 4.18, 23.68], [-7.15, 8.34, 23.73], [-1.49, 6.91, 25.19], [-5.64, 1.41, 25.2], [-2.06, 2.51, 26.05], [-5.11, 5.65, 26.07], [-0.02, 5.64, 27.33], [-14.23, 2.71, 27.44], [-3.57, 8.26, 27.66], [-3.61, 4.05, 27.36], [-5.01, 2.71, 28.97], [-2.05, 5.49, 28.76], [-12.88, 6.73, 7.23], [-8.53, 1.61, 7.22], [-10.54, 1.45, 8.76], [-10.86, 6.89, 8.76], [-14.28, 4.17, 8.87], [-14.27, 0.0, 8.59], [-8.68, 6.92, 10.09], [-12.73, 1.43, 10.09], [-9.23, 2.71, 11.05], [-12.18, 5.64, 11.04], [0.0, 5.67, 12.5], [0.0, 2.68, 12.5], [-10.71, 0.0, 12.5], [-10.71, 4.17, 12.5], [-12.17, 2.72, 13.98], [-9.24, 5.63, 13.98], [-12.81, 6.9, 14.76], [-8.6, 1.45, 14.76], [-10.71, 1.49, 16.24], [-10.71, 6.86, 16.24], [0.0, 4.17, 16.24], [0.0, 0.0, 16.24], [-8.6, 6.9, 17.72], [-12.81, 1.45, 17.72], [-9.24, 2.72, 18.5], [-12.17, 5.63, 18.5], [0.0, 5.67, 19.98], [0.0, 2.68, 19.98], [-10.71, 0.0, 19.98], [-10.71, 4.17, 19.98], [-12.17, 2.72, 21.46], [-9.24, 5.63, 21.46], [-12.81, 6.9, 22.24], [-8.6, 1.45, 22.24], [-10.69, 1.5, 23.75], [-10.68, 6.89, 23.69], [-14.27, 4.17, 23.67], [-14.27, 0.01, 23.72], [-8.62, 6.92, 25.23], [-12.8, 1.46, 25.21], [-9.18, 2.69, 26.09], [-12.16, 5.75, 26.01], [-7.26, 5.56, 27.44], [-6.99, 2.68, 27.38], [-10.7, 0.11, 27.7], [-10.71, 4.24, 27.44], [-12.25, 2.9, 28.96], [-9.26, 5.63, 29.0], [-0.38, 5.13, 50.38], [-7.52, 4.16, 50.38], [-5.1, 3.82, 50.1], [-12.23, 5.47, 50.11], [-2.5, 4.61, 49.59], [-9.64, 4.69, 49.58], [-0.04, 3.42, 49.14], [-7.17, 5.88, 49.15], [-0.27, 6.85, 49.04], [-7.4, 2.44, 49.04], [-4.05, 4.64, 49.14], [-11.19, 4.65, 49.14], [-11.67, 3.12, 48.95], [-4.53, 6.17, 48.94], [-6.08, 8.23, 48.97], [-13.23, 1.06, 48.97], [-12.02, 7.63, 48.64], [-4.88, 1.66, 48.65], [-13.12, 2.54, 48.45], [-5.98, 6.75, 48.45], [-9.63, 7.94, 48.25], [-2.5, 1.35, 48.25], [-11.28, 5.41, 47.67], [-4.13, 3.88, 47.67], [-7.69, 2.54, 47.44], [-0.56, 6.75, 47.44], [-8.86, 5.91, 47.17], [-1.72, 3.39, 47.16], [-0.43, 5.24, 46.95], [-7.57, 4.06, 46.96], [-9.16, 1.99, 47.05], [-2.02, 7.3, 47.05], [-2.54, 0.47, 46.88], [-9.68, 0.47, 46.88], [-6.22, 6.54, 46.84], [-13.35, 2.75, 46.84], [-6.44, 1.84, 46.69], [-13.58, 7.45, 46.7], [-4.08, 0.53, 46.43], [-11.23, 0.41, 46.44], [-1.57, 1.25, 45.8], [-8.72, 8.04, 45.8], [-12.71, 5.08, 45.56], [-5.57, 4.2, 45.56], [-6.05, 8.34, 45.21], [-13.19, 0.95, 45.22], [-2.96, 3.85, 44.98], [-10.06, 5.43, 44.99], [-0.47, 4.49, 44.25], [-7.59, 4.68, 44.21], [-12.35, 3.28, 44.09], [-5.19, 6.01, 44.09], [-12.48, 7.01, 44.0], [-5.33, 2.28, 44.0], [-2.03, 4.64, 43.89], [-9.16, 4.62, 43.89], [-9.67, 3.1, 43.7], [-2.52, 6.16, 43.69], [-4.16, 8.22, 43.65], [-11.26, 1.06, 43.66], [-9.9, 7.65, 43.62], [-2.77, 1.63, 43.63], [-11.14, 2.6, 43.24], [-3.99, 6.68, 43.24], [-7.39, 7.99, 43.16], [-0.26, 1.31, 43.17], [-9.34, 5.47, 42.48], [-2.19, 3.8, 42.48], [-5.59, 2.51, 42.41], [-12.73, 6.78, 42.41], [-6.83, 5.81, 42.03], [-13.96, 3.48, 42.02], [-12.57, 5.24, 42.01], [-5.46, 4.05, 41.99], [-7.06, 2.01, 41.96], [-14.2, 7.3, 41.96], [-0.42, 0.47, 41.76], [-7.56, 0.49, 41.76], [-4.24, 6.46, 41.65], [-11.39, 2.84, 41.66], [-4.38, 1.83, 41.56], [-11.53, 7.44, 41.56], [-1.98, 0.61, 41.41], [-9.13, 0.44, 41.44], [-13.78, 1.24, 40.65], [-6.65, 8.05, 40.66], [-10.69, 5.11, 40.42], [-3.54, 4.16, 40.42], [-3.98, 8.35, 40.12], [-11.13, 0.95, 40.12], [-0.89, 3.87, 39.89], [-8.01, 5.42, 39.88], [-12.69, 4.49, 39.13], [-5.54, 4.68, 39.1], [-10.29, 3.28, 38.97], [-3.14, 6.01, 38.98], [-10.43, 7.01, 38.89], [-3.28, 2.28, 38.88], [-14.25, 4.64, 38.78], [-7.11, 4.62, 38.78], [-7.61, 3.1, 38.58], [-0.46, 6.16, 38.58], [-2.1, 8.22, 38.53], [-9.21, 1.06, 38.55], [-7.84, 7.65, 38.51], [-0.72, 1.63, 38.52], [-9.09, 2.6, 38.13], [-1.94, 6.68, 38.13], [-5.33, 7.99, 38.05], [-12.48, 1.31, 38.06], [-7.28, 5.47, 37.37], [-0.14, 3.8, 37.37], [-3.53, 2.51, 37.29], [-10.68, 6.78, 37.3], [-4.77, 5.81, 36.92], [-11.9, 3.48, 36.91], [-10.51, 5.24, 36.9], [-3.41, 4.05, 36.88], [-5.01, 2.01, 36.85], [-12.15, 7.3, 36.84], [-12.64, 0.47, 36.64], [-5.51, 0.49, 36.65], [-2.18, 6.46, 36.54], [-9.34, 2.84, 36.54], [-2.33, 1.83, 36.45], [-9.47, 7.44, 36.44], [-14.2, 0.61, 36.3], [-7.08, 0.44, 36.33], [-11.7, 1.23, 35.54], [-4.62, 8.04, 35.53], [-8.72, 5.02, 35.22], [-1.5, 4.09, 35.26], [-1.92, 8.35, 34.96], [-9.06, 0.9, 34.99], [-13.33, 3.8, 34.72], [-5.9, 5.35, 34.72], [-10.85, 4.3, 34.55], [-3.46, 4.43, 33.98], [-8.25, 2.98, 34.06], [-1.13, 6.03, 33.91], [-8.37, 7.13, 33.9], [-1.31, 2.12, 33.77], [-12.22, 4.58, 33.78], [-5.02, 4.56, 33.58], [-5.7, 3.14, 33.22], [-12.67, 6.11, 33.55], [-14.13, 8.18, 33.65], [-7.17, 0.98, 32.97], [-5.76, 7.53, 33.35], [-12.97, 1.73, 33.44], [-7.19, 2.61, 32.91], [-14.13, 6.67, 33.14], [-3.18, 7.95, 32.78], [-10.9, 1.34, 32.21], [-4.98, 5.55, 32.28], [-12.15, 3.81, 32.35], [-1.48, 2.43, 32.17], [-8.73, 6.64, 32.38], [-2.61, 5.67, 31.86], [-10.06, 3.5, 31.37], [-8.97, 5.07, 32.55], [-1.23, 3.97, 31.92], [-2.96, 1.99, 31.64], [-10.13, 7.27, 31.83], [-10.68, 0.22, 31.04], [-3.43, 0.46, 31.38], [-0.21, 6.62, 31.55], [-7.72, 2.85, 31.39], [-0.29, 1.57, 31.43], [-7.51, 7.1, 31.42], [-11.99, 8.19, 30.16], [-5.01, 0.29, 31.1], [-9.56, 0.85, 30.01], [-2.53, 8.19, 30.16], [-0.04, 8.22, 30.04], [-7.21, 0.78, 30.43]], "relaxed_positions_A": [[-5.74, 6.73, 7.23], [-1.39, 1.61, 7.22], [-3.4, 1.45, 8.76], [-3.73, 6.89, 8.76], [-7.14, 4.17, 8.87], [-7.13, 0.0, 8.59], [-1.54, 6.92, 10.09], [-5.59, 1.43, 10.09], [-2.1, 2.71, 11.05], [-5.04, 5.64, 11.04], [-7.14, 5.67, 12.5], [-7.14, 2.68, 12.5], [-3.57, 0.0, 12.5], [-3.57, 4.17, 12.5], [-5.03, 2.72, 13.98], [-2.1, 5.63, 13.98], [-5.67, 6.9, 14.76], [-1.46, 1.45, 14.76], [-3.57, 1.49, 16.24], [-3.57, 6.86, 16.24], [-7.14, 4.17, 16.24], [-7.14, 0.0, 16.24], [-1.46, 6.9, 17.72], [-5.67, 1.45, 17.72], [-2.1, 2.72, 18.5], [-5.03, 5.63, 18.5], [-7.14, 5.67, 19.98], [-7.14, 2.68, 19.98], [-3.57, 0.0, 19.98], [-3.57, 4.17, 19.98], [-5.03, 2.72, 21.46], [-2.1, 5.63, 21.46], [-5.67, 6.9, 22.24], [-1.46, 1.45, 22.24], [-3.56, 1.45, 23.71], [-3.61, 6.86, 23.75], [-7.16, 4.18, 23.71], [-7.15, 8.34, 23.72], [-1.51, 6.93, 25.2], [-5.64, 1.41, 25.2], [-2.07, 2.45, 26.09], [-5.12, 5.66, 26.07], [-0.03, 5.59, 27.27], [-14.21, 2.72, 27.43], [-3.68, 8.25, 27.84], [-3.6, 4.05, 27.34], [-5.07, 2.82, 28.96], [-2.05, 5.46, 28.74], [-12.88, 6.73, 7.23], [-8.53, 1.61, 7.22], [-10.54, 1.45, 8.76], [-10.86, 6.89, 8.76], [-14.28, 4.17, 8.87], [-14.27, 0.0, 8.59], [-8.68, 6.92, 10.09], [-12.73, 1.43, 10.09], [-9.23, 2.71, 11.05], [-12.18, 5.64, 11.04], [0.0, 5.67, 12.5], [0.0, 2.68, 12.5], [-10.71, 0.0, 12.5], [-10.71, 4.17, 12.5], [-12.17, 2.72, 13.98], [-9.24, 5.63, 13.98], [-12.81, 6.9, 14.76], [-8.6, 1.45, 14.76], [-10.71, 1.49, 16.24], [-10.71, 6.86, 16.24], [0.0, 4.17, 16.24], [0.0, 0.0, 16.24], [-8.6, 6.9, 17.72], [-12.81, 1.45, 17.72], [-9.24, 2.72, 18.5], [-12.17, 5.63, 18.5], [0.0, 5.67, 19.98], [0.0, 2.68, 19.98], [-10.71, 0.0, 19.98], [-10.71, 4.17, 19.98], [-12.17, 2.72, 21.46], [-9.24, 5.63, 21.46], [-12.81, 6.9, 22.24], [-8.6, 1.45, 22.24], [-10.67, 1.49, 23.77], [-10.7, 6.89, 23.71], [-14.28, 4.17, 23.71], [-14.28, -0.0, 23.72], [-8.62, 6.93, 25.22], [-12.79, 1.44, 25.21], [-9.21, 2.69, 26.08], [-12.15, 5.76, 26.01], [-7.24, 5.58, 27.49], [-7.01, 2.73, 27.34], [-10.7, 0.12, 27.76], [-10.71, 4.24, 27.47], [-12.25, 2.95, 29.0], [-9.25, 5.6, 29.02], [-0.36, 5.11, 50.35], [-7.5, 4.15, 50.35], [-5.08, 3.81, 50.07], [-12.22, 5.46, 50.08], [-2.49, 4.59, 49.56], [-9.63, 4.67, 49.56], [-0.03, 3.4, 49.11], [-7.16, 5.87, 49.12], [-0.25, 6.83, 49.01], [-7.39, 2.42, 49.01], [-4.04, 4.63, 49.12], [-11.18, 4.63, 49.12], [-11.66, 3.1, 48.92], [-4.52, 6.16, 48.91], [-6.07, 8.22, 48.95], [-13.21, 1.04, 48.94], [-12.01, 7.62, 48.62], [-4.87, 1.65, 48.62], [-13.11, 2.53, 48.42], [-5.96, 6.73, 48.42], [-9.62, 7.93, 48.22], [-2.49, 1.33, 48.22], [-11.27, 5.39, 47.64], [-4.12, 3.86, 47.64], [-7.68, 2.52, 47.41], [-0.54, 6.74, 47.42], [-8.85, 5.89, 47.14], [-1.71, 3.37, 47.13], [-0.42, 5.22, 46.93], [-7.56, 4.04, 46.93], [-9.15, 1.98, 47.02], [-2.01, 7.28, 47.02], [-2.53, 0.45, 46.85], [-9.67, 0.46, 46.85], [-6.21, 6.52, 46.82], [-13.34, 2.74, 46.82], [-6.43, 1.82, 46.67], [-13.57, 7.44, 46.67], [-4.07, 0.52, 46.4], [-11.21, 0.4, 46.41], [-1.56, 1.23, 45.77], [-8.71, 8.02, 45.77], [-12.7, 5.06, 45.53], [-5.56, 4.19, 45.53], [-6.04, 8.32, 45.19], [-13.18, 0.94, 45.19], [-2.94, 3.84, 44.96], [-10.05, 5.41, 44.96], [-0.46, 4.48, 44.22], [-7.58, 4.66, 44.18], [-12.34, 3.26, 44.06], [-5.18, 6.0, 44.07], [-12.47, 6.99, 43.97], [-5.32, 2.26, 43.97], [-2.02, 4.62, 43.87], [-9.15, 4.61, 43.86], [-9.65, 3.09, 43.67], [-2.51, 6.15, 43.67], [-4.14, 8.2, 43.62], [-11.25, 1.05, 43.63], [-9.88, 7.63, 43.59], [-2.76, 1.62, 43.6], [-11.13, 2.58, 43.22], [-3.98, 6.66, 43.21], [-7.38, 7.97, 43.14], [-0.24, 1.29, 43.14], [-9.32, 5.46, 42.46], [-2.18, 3.79, 42.45], [-5.57, 2.5, 42.38], [-12.72, 6.77, 42.38], [-6.81, 5.8, 42.0], [-13.94, 3.47, 41.99], [-12.56, 5.23, 41.98], [-5.45, 4.03, 41.96], [-7.05, 2.0, 41.93], [-14.19, 7.28, 41.93], [-0.41, 0.46, 41.73], [-7.55, 0.48, 41.73], [-4.23, 6.44, 41.62], [-11.38, 2.82, 41.63], [-4.37, 1.81, 41.53], [-11.51, 7.43, 41.53], [-1.97, 0.6, 41.38], [-9.12, 0.43, 41.41], [-13.77, 1.23, 40.62], [-6.64, 8.03, 40.63], [-10.68, 5.1, 40.39], [-3.53, 4.15, 40.39], [-3.97, 8.33, 40.09], [-11.12, 0.94, 40.09], [-0.88, 3.86, 39.86], [-8.0, 5.41, 39.85], [-12.68, 4.48, 39.11], [-5.52, 4.66, 39.07], [-10.28, 3.26, 38.95], [-3.13, 6.0, 38.95], [-10.42, 6.99, 38.86], [-3.26, 2.26, 38.86], [-14.24, 4.62, 38.75], [-7.09, 4.61, 38.75], [-7.6, 3.09, 38.55], [-0.45, 6.15, 38.55], [-2.09, 8.2, 38.51], [-9.19, 1.05, 38.52], [-7.83, 7.63, 38.48], [-0.71, 1.62, 38.49], [-9.07, 2.58, 38.1], [-1.93, 6.66, 38.1], [-5.32, 7.97, 38.02], [-12.47, 1.29, 38.03], [-7.27, 5.46, 37.34], [-0.13, 3.79, 37.34], [-3.52, 2.5, 37.27], [-10.66, 6.77, 37.27], [-4.76, 5.8, 36.89], [-11.89, 3.47, 36.88], [-10.5, 5.23, 36.87], [-3.39, 4.03, 36.85], [-5.0, 2.0, 36.82], [-12.14, 7.28, 36.82], [-12.63, 0.46, 36.62], [-5.5, 0.48, 36.62], [-2.17, 6.44, 36.51], [-9.33, 2.82, 36.52], [-2.32, 1.81, 36.42], [-9.46, 7.43, 36.42], [-14.19, 0.6, 36.27], [-7.07, 0.43, 36.3], [-11.68, 1.22, 35.51], [-4.61, 8.03, 35.5], [-8.68, 5.02, 35.21], [-1.49, 4.08, 35.27], [-1.92, 8.34, 34.96], [-9.08, 0.9, 35.0], [-13.3, 3.8, 34.73], [-5.9, 5.36, 34.69], [-10.8, 4.29, 34.42], [-3.45, 4.45, 33.95], [-8.29, 2.95, 33.95], [-1.13, 6.01, 33.86], [-8.32, 7.16, 33.87], [-1.29, 2.14, 33.72], [-12.22, 4.57, 33.75], [-5.01, 4.57, 33.56], [-5.68, 3.14, 33.22], [-12.66, 6.11, 33.54], [-14.16, 8.17, 33.61], [-7.09, 0.98, 32.87], [-5.74, 7.52, 33.34], [-12.98, 1.72, 33.45], [-7.16, 2.6, 32.86], [-14.12, 6.66, 33.11], [-3.23, 7.96, 32.76], [-10.87, 1.29, 32.27], [-4.98, 5.55, 32.25], [-12.22, 3.79, 32.32], [-1.46, 2.43, 32.12], [-8.68, 6.66, 32.36], [-2.61, 5.66, 31.87], [-10.03, 3.49, 31.55], [-8.83, 5.08, 32.54], [-1.24, 3.96, 31.81], [-2.95, 1.98, 31.59], [-10.11, 7.22, 31.81], [-10.66, 0.21, 31.07], [-3.41, 0.44, 31.35], [-0.17, 6.6, 31.52], [-7.66, 2.87, 31.33], [-0.28, 1.55, 31.38], [-7.48, 7.11, 31.38], [-11.96, 8.19, 30.17], [-4.95, 0.24, 30.9], [-9.55, 0.85, 30.03], [-2.46, 8.15, 30.17], [-0.01, 8.19, 30.01], [-7.18, 0.78, 30.4]], "largest_force_eV_per_A": 0.065}, "notes_on_the_results": {"warnings": ["La₂Si₂O₇'s bare levels, and so the dipole, are those of its partly filled plane, and may be far from a real surface's. So may the line-up, where the crystals hardly bond.", "The joined cell has rearranged, moving an atom of O in La₂Si₂O₇ by 1.2 Å, and another search could end elsewhere."]}, "run_times": ["structure search with the learned potential PET-MAD and D3 (272 atoms): 847 s on 16 vCPUs (AMD EPYC).", "r²SCAN+rVV10 potentials and edges of a bulk crystal in our DFT code, 2 runs (8 to 44 atoms): 8 to 11 s each on 16 vCPUs (AMD EPYC).", "HSE06 band edges of a bulk crystal in our DFT code (8 atoms): 16 s on 16 vCPUs (AMD EPYC).", "HSE06 band edges of a bulk crystal in our DFT code (44 atoms): 19 s on 60 vCPUs (AMD EPYC).", "r²SCAN+rVV10 relaxation of a slab in our DFT code, 3 runs (96 to 272 atoms): 136 to 3,512 s each on 16 vCPUs (AMD EPYC, Intel Xeon).", "r²SCAN+rVV10 single point of a slab in our DFT code (272 atoms): 331 s on 60 vCPUs (Intel Xeon).", "r²SCAN+rVV10 single point of a slab in our DFT code, 2 runs (96 to 176 atoms): 126 to 157 s each on 16 vCPUs (AMD EPYC, Intel Xeon)."]}